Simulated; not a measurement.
{"film": "amorphous In–Ga–Zn oxide (In:Ga:Zn = 3:1:1)", "defect": "an added H₂ molecule", "series": "H₂ molecules in amorphous In–Ga–Zn oxide (In:Ga:Zn = 3:1:1), from site to site", "method": "Plane-wave PAW DFT in our DFT code, at the one k-point (¼, ¼, ¼) and at the film's own fixed lattice. r²SCAN found the structures, with the middle of a smooth cutoff at 330 eV in the searches and then at 540 eV. HSE06, DD-PBE0 and HISS are single points at those structures, at 510 eV. DD-PBE0 has 1/ε∞ = 0.26 of exact exchange, by the film's calculated ε∞, and HISS is a double range-separated hybrid. An even number of electrons was relaxed without spin, and then tested for a lower magnetic state in r²SCAN, but in the hybrids only at saddles with a narrow gap. \"HSE06, relaxed\" is no single point, but has each structure converged again in HSE06. At each charge DFT relaxed starting structures about the site, and for a full shell that stayed there a learned potential proposed more. The lowest form at the site was taken, which needn't be the lowest in the cell. Where hops were searched, it then settled, step by step, into any lower minimum that it reaches with its electrons kept, either over less than 0.2 eV or, if that minimum is no hop away, by a way no higher than its lowest hop. Values are for the settled form unless they say otherwise. Only intact H₂ was searched, and a split pair may lie lower. Its turning is treated as a harmonic vibration, which is crude in a wide void. A hop moves an O or H by over 1.5 Å to another site, or changes what an H is bonded to. It keeps any trapped electrons at every minimum and saddle on its way, and in r²SCAN has a barrier back of at least 0.15 eV. Its barrier is r²SCAN's highest saddle over the start, with no zero-point energy or correction for images. Where it has several, those within 0.1 eV of that one were tested too, and some lower ones, as where its prefactor is large. Its rate adds the waiting time over any of them that lengthens the wait by a quarter or more in some method. An untested one may still be the slowest. A rate is along that one way, and counts no time in any minimum but the start. A hop's end may fall further. A single hop may be undone, so these aren't the activation energies of diffusion. Climbing-image nudged elastic bands (NEBs) ran towards the likeliest neighbouring minima. A saddle was sought at each hump, and any that converged was relaxed down both sides, until saddles, or NEBs with no hump, joined the two ends, or a few rounds had run. The lowest hops found are given, with each sort of end in turn. Rates are from harmonic transition-state theory with quantum modes and no thermal expansion, times Skodje and Truhlar's tunnelling factor for a parabolic barrier. A prefactor is one saddle's rate divided by exp(−barrier/kT), so it includes the zero-point energy, which the barrier leaves out. Every method's rate has r²SCAN's prefactor, in which any other mode within 15 cm⁻¹ of zero counts as 15. The modes are the whole cell's, at the lower cutoff. Structures and charges are r²SCAN's. In, Ga and Zn count as bonded to O within 2.65, 2.35 and 2.5 Å, and to H within 2.45, 2.2 and 2.25. A bond to O is broken or made if it passes that by 0.15 Å on both sides. Coordinates are in Å from the O, the vacant site, the H or the middle of two H.", "film's_making": "The film is modelled by 8 cubic, periodic and stoichiometric cells of 168 atoms, with no surface and no hydrogen of their own. A learned potential cooled each from a melt, at 10 K/ps from 1,900 to 700 K, at no pressure. r²SCAN relaxed the cells to zero pressure, though a cube keeps a shear stress of about 1 GPa, and aged them: it put a vacancy (neutral, and +2) or a proton at each O, or a hydride beside each metal atom, relaxed, undid that and relaxed again, and kept any form that was over 0.04 eV lower with no O–O or metal–metal bond. A wider search can still find lower ones. A sputtered or ALD film isn't made so, and its structure may differ.", "known_errors": "At 34 sites r²SCAN's search was repeated with twice the effort and another seed. Of their 50 lowest barriers, 37 stayed within 0.05 eV. The rest moved by a median of 24%, and three several-fold, mostly as the defect began in another form. At the full cutoff and with opposite finite differences, 12 hops' r²SCAN prefactors moved by 0.08 of a decade (root mean square; 20%), but the harmonic approximation itself wasn't tested. Converged again in cells eight times as large, in r²SCAN at the lower cutoff, 61 barriers moved by 0.10 eV (root mean square; 12% of their mean), and most where the defect rearranges the film widely. Nine more had saddles whose filled level lay over r²SCAN's conduction edge or within 0.3 eV of it, and at least four of those ionised. Even with their electrons kept at the defect, the nine fell by 25% on average (17% in HSE06 at those structures), and two by over 75%. At the same structures, 31 r²SCAN barriers differed in VASP by 0.05 eV (root mean square; 6%). Against the RPA at the same structures, 36 barriers of defects with H were on average 12% lower in r²SCAN, and 7 to 8% in HSE06 and DD-PBE0, while HISS's scattered by 12%. For 24 of bare vacancies, the root mean square difference was 5% in HSE06 and DD-PBE0, 10% in r²SCAN and 14% in HISS.", "lab_check": "We found no measured barrier or rate that is known to be this defect's, so these values are unchecked. Models of films' anneals and transistors' drift that were built on like calculations have missed their tests against measurements.", "cell": {"atoms": "In42 Ga14 Zn14 O98", "side_Å": 12.97, "film's_density_g/cm³": 6.27}, "site": "cell 8, site 92, an O that was chosen beside its cell's widest void", "charges": [{"charge": "0", "start": {"hydrogen_is": "H₂", "hydrogen": [{"nearest_O_Å": 2.362, "other_H_Å": 0.753, "Bader_charge_e": -0.14}, {"nearest_O_Å": 1.95, "other_H_Å": 0.753, "Bader_charge_e": 0.11}]}, "search": "33 relaxations at neighbouring places, 26 NEBs and 24 saddles", "hops": [{"hop": "from H₂ to one H on metal and a hydroxyl", "saddles_on_the_way": 1, "H_moves_Å": [3.11, 1.19], "film's_change": {"furthest_move": "O by 0.41 Å", "bonds_made": "1 Zn–O"}, "saddle": {"its_unstable_mode_moves_most": "H", "hydrogen": [{"nearest_O_Å": 1.171, "next_O_Å": 2.46, "between_those_O_Å": 3.0, "nearest_O's_metals": "Zn at 2.02 Å (4 O), In at 2.15 Å (5 O), In at 2.17 Å (5 O)", "other_H_Å": 1.045, "Bader_charge_e": 0.45}, {"nearest_O_Å": 2.187, "its_metals": "In at 2.00 Å (5 O)", "other_H_Å": 1.045, "Bader_charge_e": -0.43}], "atoms_within_3.5_Å_of_the_moving_H_xyz": "H 0.00 0.00 0.00; H 0.30 -0.90 -0.44; O 0.02 0.98 0.64; In 1.46 0.03 1.95; Zn 1.19 2.06 -0.61; O -2.37 -0.63 -0.17; In -1.13 -1.47 -1.72; O 0.14 -1.75 1.86; O -1.00 0.54 -2.55; In -2.05 -1.24 1.78; O 2.62 1.45 0.75; In -1.43 2.17 1.68; Zn -2.10 1.78 -1.58; O 0.67 -1.34 -2.81; Zn 0.48 -3.20 0.54; O 2.17 1.26 -2.14; Ga 0.87 0.50 -3.21", "imaginary_wavenumber_cm⁻¹": 765}, "end": {"hydrogen_is": "one H on metal and a hydroxyl", "hydrogen": [{"nearest_O_Å": 0.994, "next_O_Å": 1.79, "between_those_O_Å": 2.75, "nearest_O's_metals": "Zn at 2.09 Å (5 O), In at 2.18 Å (5 O), In at 2.25 Å (5 O)", "other_H_Å": 2.464, "Bader_charge_e": 0.61}, {"nearest_O_Å": 2.445, "its_metals": "Zn at 1.72 Å (4 O), In at 2.13 Å (5 O)", "other_H_Å": 2.464, "Bader_charge_e": -0.45}]}, "end_over_the_start_eV": {"r²SCAN": 0.42, "HSE06": 0.37, "DD-PBE0": 0.38, "HISS": 0.45, "HSE06, relaxed": 0.37}, "barrier_eV": {"r²SCAN": 0.79, "HSE06": 0.79, "DD-PBE0": 0.79, "HISS": 0.87, "HSE06, relaxed": 0.78}, "barrier's_range_across_methods": {"eV": 0.09, "percent_of_their_mean": 11}, "zero-point_change_eV": -0.05, "rates": {"100 °C": {"prefactor_THz": 21.0, "log10_of_the_rate_per_second": {"r²SCAN": 2.6, "HSE06": 2.7, "DD-PBE0": 2.6, "HISS": 1.6, "HSE06, relaxed": 2.7}, "range_in_decades": 1.2, "H's_rate_over_D's": 2.9}, "250 °C": {"prefactor_THz": 10.0, "log10_of_the_rate_per_second": {"r²SCAN": 5.3, "HSE06": 5.4, "DD-PBE0": 5.4, "HISS": 4.6, "HSE06, relaxed": 5.4}, "range_in_decades": 0.8, "H's_rate_over_D's": 2.4}, "400 °C": {"prefactor_THz": 6.4, "log10_of_the_rate_per_second": {"r²SCAN": 6.9, "HSE06": 6.9, "DD-PBE0": 6.9, "HISS": 6.3, "HSE06, relaxed": 6.9}, "range_in_decades": 0.6, "H's_rate_over_D's": 2.2}}}, {"hop": "from H₂ to one H on metal and a hydroxyl", "saddles_on_the_way": 1, "H_moves_Å": [2.95, 2.98], "film's_change": {"furthest_move": "O by 0.84 Å", "move_over_0.5_Å": "1 O", "bonds_broken": "1 Zn–O", "bonds_made": "1 In–O and 2 Zn–O"}, "saddle": {"its_unstable_mode_moves_most": "H", "hydrogen": [{"nearest_O_Å": 1.589, "its_metals": "Zn at 2.15 Å (4 O)", "other_H_Å": 0.794, "Bader_charge_e": 0.2}, {"nearest_O_Å": 2.366, "its_metals": "Zn at 1.95 Å (4 O)", "other_H_Å": 0.794, "Bader_charge_e": -0.22}], "atoms_within_3.5_Å_of_the_moving_H_xyz": "H 0.00 0.00 0.00; H -0.38 0.07 0.69; Zn 0.86 1.74 0.14; Ga 0.38 0.08 -2.32; O -1.53 0.01 -1.81; O -0.86 0.10 2.21; O 1.78 0.84 -1.38; O 0.32 -1.74 -1.66; O 1.96 0.95 1.60; In -1.67 -2.03 -1.07; Zn -2.64 1.12 -0.60; O -2.75 -1.11 0.51; In 0.97 -0.51 2.89; O -0.17 3.17 -0.68", "imaginary_wavenumber_cm⁻¹": 282}, "end": {"hydrogen_is": "one H on metal and a hydroxyl", "hydrogen": [{"nearest_O_Å": 1.008, "next_O_Å": 2.5, "between_those_O_Å": 2.78, "nearest_O's_metals": "In at 2.10 Å (5 O), In at 2.12 Å (5 O), In at 2.32 Å (6 O)", "other_H_Å": 1.291, "Bader_charge_e": 0.56}, {"nearest_O_Å": 2.273, "its_metals": "Zn at 1.62 Å (4 O), Zn at 2.12 Å (4 O)", "other_H_Å": 1.291, "Bader_charge_e": -0.45}]}, "end_over_the_start_eV": {"r²SCAN": 0.61, "HSE06": 0.52, "DD-PBE0": 0.51, "HISS": 0.47, "HSE06, relaxed": 0.51}, "barrier_eV": {"r²SCAN": 1.0, "HSE06": 0.96, "DD-PBE0": 0.96, "HISS": 0.92, "HSE06, relaxed": 0.96}, "barrier's_range_across_methods": {"eV": 0.07, "percent_of_their_mean": 8}, "zero-point_change_eV": 0.05, "rates": {"100 °C": {"prefactor_THz": 0.37, "log10_of_the_rate_per_second": {"r²SCAN": -1.9, "HSE06": -1.3, "DD-PBE0": -1.3, "HISS": -0.9, "HSE06, relaxed": -1.4}, "range_in_decades": 1.0, "H's_rate_over_D's": 1.3}, "250 °C": {"prefactor_THz": 0.44, "log10_of_the_rate_per_second": {"r²SCAN": 2.0, "HSE06": 2.4, "DD-PBE0": 2.4, "HISS": 2.7, "HSE06, relaxed": 2.4}, "range_in_decades": 0.7, "H's_rate_over_D's": 1.4}, "400 °C": {"prefactor_THz": 0.45, "log10_of_the_rate_per_second": {"r²SCAN": 4.2, "HSE06": 4.5, "DD-PBE0": 4.5, "HISS": 4.7, "HSE06, relaxed": 4.5}, "range_in_decades": 0.6, "H's_rate_over_D's": 1.5}}}, {"hop": "H₂ moves to another place", "saddles_on_the_way": 1, "H_moves_Å": [3.77, 4.18], "film's_change": {"furthest_move": "O by 0.22 Å"}, "saddle": {"its_unstable_mode_moves_most": "H", "hydrogen": [{"nearest_O_Å": 2.103, "its_metals": "In at 2.42 Å (6 O)", "other_H_Å": 0.748, "Bader_charge_e": -0.03}, {"nearest_O_Å": 1.842, "its_metals": "Zn at 2.09 Å (4 O), In at 2.26 Å (6 O)", "other_H_Å": 0.748, "Bader_charge_e": 0.0}], "atoms_within_3.5_Å_of_the_moving_H_xyz": "H 0.00 0.00 0.00; H -0.03 -0.37 -0.65; O -1.87 0.93 0.23; O 1.54 1.54 0.02; Zn -2.08 -0.77 -0.76; In 2.23 -0.38 -0.87; O 0.75 -1.66 -1.70; O 1.74 -1.77 0.78; In -0.39 2.57 0.26; O -1.35 -2.30 0.12; In -1.60 0.26 2.31; Ga 0.42 -2.79 -0.06; O -0.49 2.08 2.29; O 1.85 0.19 2.82", "imaginary_wavenumber_cm⁻¹": 311}, "end": {"hydrogen_is": "H₂", "hydrogen": [{"nearest_O_Å": 1.911, "its_metals": "In at 2.17 Å (5 O)", "other_H_Å": 0.759, "Bader_charge_e": 0.09}, {"nearest_O_Å": 2.295, "its_metals": "In at 2.10 Å (5 O)", "other_H_Å": 0.759, "Bader_charge_e": -0.1}]}, "end_over_the_start_eV": {"r²SCAN": 0.56, "HSE06": 0.53, "DD-PBE0": 0.52, "HISS": 0.51, "HSE06, relaxed": 0.52}, "barrier_eV": {"r²SCAN": 1.54, "HSE06": 1.52, "DD-PBE0": 1.52, "HISS": 1.55, "HSE06, relaxed": 1.51}, "barrier's_range_across_methods": {"eV": 0.04, "percent_of_their_mean": 2}, "zero-point_change_eV": 0.06, "rates": {"100 °C": {"prefactor_THz": 1.8, "log10_of_the_rate_per_second": {"r²SCAN": -8.6, "HSE06": -8.2, "DD-PBE0": -8.2, "HISS": -8.6, "HSE06, relaxed": -8.1}, "range_in_decades": 0.5, "H's_rate_over_D's": 1.0}, "250 °C": {"prefactor_THz": 2.7, "log10_of_the_rate_per_second": {"r²SCAN": -2.5, "HSE06": -2.2, "DD-PBE0": -2.2, "HISS": -2.5, "HSE06, relaxed": -2.1}, "range_in_decades": 0.4, "H's_rate_over_D's": 1.1}, "400 °C": {"prefactor_THz": 3.2, "log10_of_the_rate_per_second": {"r²SCAN": 0.9, "HSE06": 1.1, "DD-PBE0": 1.2, "HISS": 0.9, "HSE06, relaxed": 1.2}, "range_in_decades": 0.3, "H's_rate_over_D's": 1.2}}}]}], "note_on_the_runs": "A run of rough relaxations has up to four, with the time of all and the steps of the longest.", "run_times": ["rough r²SCAN relaxations of a search, in our DFT code, 9 runs (170 atoms): 99 to 611 s each on 8 vCPUs (AMD EPYC).", "rough r²SCAN bands, with their saddles and descents, in our DFT code, 26 runs (170 atoms): 144 to 2,460 s each on 8 vCPUs (AMD EPYC).", "r²SCAN saddle search and single point, in our DFT code, 3 runs (170 atoms): 249 to 306 s each on 8 vCPUs (AMD EPYC).", "single points in HSE06, DD-PBE0, HISS, with the search for lower states, in our DFT code, 6 runs (170 atoms): 37 to 51 s each on one H200.", "HSE06 saddle search and single point, in our DFT code, 3 runs (170 atoms): 27 to 33 s each on one H200.", "r²SCAN relaxation and single point, in our DFT code, 3 runs (170 atoms): 237 to 299 s each on 8 vCPUs (AMD EPYC).", "HSE06 relaxation and single point, in our DFT code, 3 runs (170 atoms): 20 to 29 s each on one H200.", "the whole cell's rough r²SCAN force constants, by finite differences, in our DFT code, 4 runs (170 atoms): 155 to 180 s each on one H200."]}